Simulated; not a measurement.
{"material": "Pa-3 ZnSe₂(100) on P-4m2 CdZnTe₂(001) [zincblende (100)]", "family": "junctions of semiconductors and insulators", "design": {"substrate": "CdZnTe2", "film": "ZnSe2", "fit": 1}, "method": "One abrupt interface between two stoichiometric slabs in vacuum, at 0 K, with the film strained to the substrate. Indices are on the axes of each space group's standard setting. Each crystal was relaxed beforehand in r²SCAN+rVV10 in VASP. The learned potential PET-MAD ranked its faces and endings, and with D3 chose the arrangement, and but for magnetic metals and some other magnets set the film's thinning and inner displacements and each slab's far face, which DFT holds as they are. r²SCAN+rVV10 in our DFT code (PAW, 480 eV, dipole correction) relaxed up to 6 Å on each side of the interface, and the same atoms of each slab alone, for up to three pairs of endings. The values are those of the pair with the highest work of separation less the cost of its two cuts, which is the potential's less what the bare slabs gain in DFT. Band edges are those of the unstrained bulk crystals in HSE06, plus any spin–orbit shift from r²SCAN in VASP, lined up by the atoms' potentials in each slab's middle, and followed to the interface along any field there.", "check_against_measurements": {"summary": "The valence offsets were compared with published measurements on 103 pairs, whatever face was measured, and the conduction offsets on 40, many of them derived from measured gaps. They were 0.91 and 0.93 eV off (root mean square). Half of the valence offsets were within 0.38 eV, but 19 missed by over 1 eV, and the worst by 3.9 eV. Sorted afterwards, those with a face that is said to be made neutral by a partly filled plane, or with a warning of a field, did no better than predicting no change, and those with a gap of over 6 eV were about 1.2 eV off. The work and the dipole are unchecked. About a fifth of the library was added after this comparison: most of its magnets, ordered alloys and semimetals, every crystal of over 24 atoms, and those with Pr, Nd or a noble gas.", "properties": {"valence offset": {"bar": "missed, with a mean error in a change of 0.92 eV, against a bar of 0.35 and 1.76 for predicting no change", "least_change_taken_as_resolved": "0.95 eV"}, "conduction offset": {"bar": "missed, with a mean error in a change of 0.70 eV, against a bar of 0.35 and 1.42 for predicting no change", "least_change_taken_as_resolved": "0.95 eV"}}}, "warnings": ["Under this face, CdZnTe₂'s ordered cell has planes with unlike shares of Cd and Zn, where a random alloy's are alike. So its bare levels and the values belong to this ordering and ending, and needn't be the alloy's.", "CdZnTe₂ is a small ordered cell, which stands for a crystal whose mixed atoms are usually disordered. Its gap and band edges may differ from a random one's by a few tenths of an eV.", "Nothing tests how far the two crystals would react in time, or whether this interface could be grown. Other faces, endings or oxygen contents can give very different values."], "caution": "Some of these results are doubtful; see the notes after them.", "substrate": {"formula": "CdZnTe2", "space_group": "P-4m2", "lattice_lengths_A": [4.431, 4.431, 6.381], "face": "(001)", "cells_in_the_ending": 2, "outer_planes_before_relaxing": "Zn, Te₂ at 1.5 Å", "on_the_relaxed_bare_face": "each element's outermost atom lies at a depth of 0.0 Å for Te, 0.0 Å for Zn and 1.8 Å for Cd", "hse06_gap_eV": 1.53, "r2scan_rvv10_gap_without_spin_orbit_coupling_eV": 1.36, "spin_orbit_coupling_included": true, "bare_ionisation_energy_eV": 5.2, "bare_electron_affinity_eV": 3.67}, "film": {"formula": "ZnSe2", "space_group": "Pa-3", "lattice_lengths_A": [6.28, 6.28, 6.28], "face": "(100)", "cells_in_the_ending": 1, "outer_planes_before_relaxing": "Se₂, Zn₂ at 0.7 Å, Se₂ at 1.4 Å", "on_the_relaxed_bare_face": "each element's outermost atom lies at a depth of 0.0 Å for Se and 1.0 Å for Zn", "note": "The lattice lengths are the unstrained crystal's, and the bare levels the strained film's.", "hse06_gap_eV": 1.65, "r2scan_rvv10_gap_without_spin_orbit_coupling_eV": 1.12, "spin_orbit_coupling_included": true, "bare_ionisation_energy_eV": 5.34, "bare_electron_affinity_eV": 3.69}, "fit": "1 cell of ZnSe₂(100) on 2 of CdZnTe₂(001), with [001] along [110], in 39.3 Å² and 80 atoms; the film is strained by −0.2% and −0.2% in the plane and +0.5% along its normal", "values": {"valence_offset_eV": -0.24, "conduction_offset_eV": -0.12, "work_of_separation_J_per_m2": 0.5, "shortest_distance_across_A": 2.57, "interface_dipole_eV": -0.1, "alignment": "between types I and II, as the two conduction edges are nearly level"}, "standard_errors": {}, "definitions": {"valence_offset_eV": "The film's valence edge less the substrate's.", "conduction_offset_eV": "The film's conduction edge less the substrate's.", "work_of_separation_J_per_m2": "The energy to part the interface into two relaxed slabs, with the film still strained.", "shortest_distance_across_A": "The shortest distance between an atom of the substrate and one of the film.", "interface_dipole_eV": "How far joining raises the film's levels against the substrate's, from where a common vacuum level puts them."}, "search": ["the learned potential PET-MAD, with D3's dispersion, relaxed 32 placings, and has a work of separation of 0.47 J/m² for this one", "CdZnTe₂(001) is made neutral by a partly filled outer plane, and ends, before relaxing and in 2 cells of its face, in Zn, Te₂ at 1.5 Å", "ZnSe₂ ends, before relaxing and in one cell of its face, in Se₂, Zn₂ at 0.7 Å, Se₂ at 1.4 Å", "CdZnTe₂'s indices are on its ordered cell's axes, and its (001) is the (100) face of its parent zincblende"], "other_endings": [], "bonding": "shortest distance across 2.57 Å (Se–Zn, the film's atom first); contacts within 1.17 times their covalent radii and 0.7 Å of both atoms' shortest: Se–Zn 2.5 per nm² at 2.57 Å", "structure": {"cell_A": [[4.431, 4.431, 0.0], [-4.431, 4.431, 0.0], [0.0, 0.0, 64.0]], "symbols": "Zn Te Te Cd Cd Te Te Zn Zn Te Te Cd Cd Te Te Zn Zn Te Te Cd Cd Te Te Zn Zn Te Te Cd Cd Te Te Zn Se Se Zn Zn Se Se Se Se Zn Zn Se Se Se Se Zn Zn Se Se Se Se Zn Zn Se Se Se Se Zn Zn Se Se Se Se Zn Zn Se Se Se Se Zn Zn Se Se Se Se Zn Zn Se Se", "substrate_atoms": 32, "positions_from_the_learned_potential_A": [[2.22, 2.22, 7.67], [2.22, 4.67, 7.68], [-2.21, 4.21, 7.67], [-4.42, 4.43, 9.45], [0.01, 4.43, 9.46], [-0.01, 6.64, 11.2], [0.01, 2.21, 11.2], [2.22, 2.22, 12.65], [2.22, 6.65, 12.65], [2.22, 4.43, 14.11], [-2.22, 4.43, 14.11], [0.0, 0.0, 15.84], [0.0, 4.43, 15.84], [0.0, 6.65, 17.57], [0.0, 2.22, 17.57], [2.22, 2.22, 19.03], [2.22, 6.65, 19.03], [2.22, 4.43, 20.49], [-2.22, 4.43, 20.49], [0.0, 0.0, 22.22], [0.0, 4.43, 22.22], [0.0, 6.65, 23.95], [0.0, 2.22, 23.95], [2.22, 2.22, 25.41], [2.22, 6.65, 25.41], [2.18, 4.44, 26.84], [-2.19, 4.42, 26.87], [4.4, 4.45, 28.55], [0.02, 4.47, 28.66], [-0.24, 6.71, 30.36], [0.26, 2.18, 30.31], [-2.2, 2.51, 30.73], [0.54, 1.68, 56.33], [-0.43, 7.09, 56.33], [-2.86, 3.99, 55.36], [1.88, 3.68, 55.36], [-1.46, 1.65, 55.03], [-0.47, 5.09, 55.03], [1.7, 2.81, 53.04], [-3.73, 3.81, 53.04], [-0.49, 5.95, 52.52], [-0.6, 1.62, 52.53], [1.69, 4.78, 51.74], [-1.77, 3.8, 51.74], [0.44, 1.6, 49.98], [-0.53, 6.98, 49.98], [-2.74, 3.81, 49.29], [1.69, 3.8, 49.29], [-1.49, 1.58, 48.6], [-0.52, 5.05, 48.6], [1.69, 2.84, 46.82], [-3.71, 3.8, 46.83], [-0.53, 6.02, 46.14], [-0.53, 1.59, 46.14], [1.68, 4.77, 45.45], [-1.78, 3.81, 45.45], [0.44, 1.6, 43.67], [-0.53, 6.98, 43.67], [-2.74, 3.81, 42.98], [1.69, 3.8, 42.98], [-1.49, 1.58, 42.3], [-0.52, 5.05, 42.3], [1.69, 2.84, 40.51], [-3.71, 3.8, 40.52], [-0.53, 6.02, 39.83], [-0.53, 1.59, 39.83], [1.68, 4.77, 39.14], [-1.78, 3.81, 39.14], [0.44, 1.61, 37.39], [-0.52, 6.99, 37.37], [-2.78, 3.84, 36.68], [1.71, 3.77, 36.64], [-1.51, 1.6, 36.07], [-0.52, 5.05, 36.03], [1.75, 2.85, 34.15], [-3.7, 3.9, 34.17], [-0.35, 6.03, 33.68], [-0.61, 1.7, 33.73], [1.72, 4.83, 32.83], [-1.73, 3.86, 32.85]], "relaxed_positions_A": [[2.22, 2.22, 7.67], [2.22, 4.67, 7.68], [-2.21, 4.21, 7.67], [-4.42, 4.43, 9.45], [0.01, 4.43, 9.46], [-0.01, 6.64, 11.2], [0.01, 2.21, 11.2], [2.22, 2.22, 12.65], [2.22, 6.65, 12.65], [2.22, 4.43, 14.11], [-2.22, 4.43, 14.11], [0.0, 0.0, 15.84], [0.0, 4.43, 15.84], [0.0, 6.65, 17.57], [0.0, 2.22, 17.57], [2.22, 2.22, 19.03], [2.22, 6.65, 19.03], [2.22, 4.43, 20.49], [-2.22, 4.43, 20.49], [0.0, 0.0, 22.22], [0.0, 4.43, 22.22], [0.0, 6.65, 23.95], [0.0, 2.22, 23.95], [2.22, 2.22, 25.41], [2.22, 6.65, 25.41], [2.18, 4.44, 26.86], [-2.19, 4.42, 26.89], [4.4, 4.45, 28.54], [0.02, 4.47, 28.67], [-0.25, 6.7, 30.39], [0.26, 2.17, 30.32], [-2.2, 2.51, 30.71], [0.55, 1.68, 56.33], [-0.43, 7.09, 56.33], [-2.85, 4.0, 55.36], [1.89, 3.68, 55.36], [-1.45, 1.65, 55.04], [-0.46, 5.09, 55.03], [1.71, 2.82, 53.04], [-3.72, 3.81, 53.05], [-0.49, 5.95, 52.53], [-0.59, 1.62, 52.53], [1.7, 4.78, 51.74], [-1.76, 3.81, 51.74], [0.44, 1.6, 49.98], [-0.52, 6.99, 49.98], [-2.73, 3.81, 49.3], [1.7, 3.81, 49.3], [-1.48, 1.59, 48.61], [-0.51, 5.06, 48.61], [1.7, 2.85, 46.83], [-3.7, 3.8, 46.83], [-0.52, 6.03, 46.14], [-0.52, 1.6, 46.14], [1.69, 4.77, 45.45], [-1.78, 3.81, 45.46], [0.44, 1.6, 43.67], [-0.52, 6.99, 43.67], [-2.73, 3.81, 42.99], [1.7, 3.81, 42.99], [-1.48, 1.59, 42.3], [-0.51, 5.06, 42.3], [1.7, 2.85, 40.52], [-3.7, 3.8, 40.52], [-0.52, 6.03, 39.83], [-0.52, 1.6, 39.83], [1.69, 4.77, 39.14], [-1.78, 3.81, 39.15], [0.45, 1.6, 37.38], [-0.52, 7.0, 37.37], [-2.77, 3.84, 36.66], [1.71, 3.76, 36.61], [-1.51, 1.61, 36.05], [-0.51, 5.06, 36.01], [1.74, 2.85, 34.14], [-3.71, 3.89, 34.16], [-0.33, 6.03, 33.63], [-0.62, 1.72, 33.7], [1.75, 4.82, 32.81], [-1.74, 3.89, 32.83]], "largest_force_eV_per_A": 0.035}, "notes_on_the_results": {"warnings": ["CdZnTe₂'s bare levels, and so the dipole, are those of its partly filled plane, and may be far from a real surface's. So may the line-up, where the crystals hardly bond.", "Alone, the slab of CdZnTe₂ has rearranged, moving an atom of Zn by 1.4 Å, much as in the joined cell. Its bare levels are that slab's, and the work is measured against it."]}, "run_times": ["structure search with the learned potential PET-MAD and D3 (80 atoms): 141 s on 16 vCPUs (AMD EPYC).", "r²SCAN+rVV10 potentials and edges of a bulk crystal in our DFT code, 2 runs (4 to 12 atoms): 4 to 5 s each on 16 vCPUs (AMD EPYC).", "HSE06 band edges of a bulk crystal in our DFT code, 2 runs (4 to 12 atoms): 8 to 35 s each on 16 vCPUs (AMD EPYC, Intel Xeon).", "r²SCAN+rVV10 relaxation of a slab in our DFT code, 3 runs (32 to 80 atoms): 82 to 314 s each on 16 vCPUs (Intel Xeon).", "r²SCAN+rVV10 single point of a slab in our DFT code, 3 runs (32 to 80 atoms): 45 to 112 s each on 16 vCPUs (AMD EPYC, Intel Xeon)."]}